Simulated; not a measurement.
{"property": "nucleation of a metal on a surface: a small cluster, flat against heaped", "metal": "Ti", "atoms": 3, "substrate": "bare TiN(111), ending in Ti", "series": ["Ti clusters on bare TiN(111), ending in Ti, by the number of atoms", "Clusters of 3 atoms on bare TiN(111), ending in Ti, by the metal", "Clusters of 3 Ti atoms, by the substrate"], "slab": "The slab was cut from the bulk crystal, with 7 atomic layers, of which 4 are Ti. The lowest 3 are held at the bulk's places. A held layer of O covers its back. Its cell has 96 atoms. This slab's lowest state is magnetic in r²SCAN+rVV10, and more weakly so in RPBE, which wasn't checked against a measurement.", "method": "Plane-wave PAW DFT, with a dipole correction, a 3×3 k-mesh and 0.15 eV of Gaussian smearing, from which the energies are extrapolated to none. PBEsol (cutoff 510 eV) chose the structures. r²SCAN+rVV10 (570 eV) and RPBE (510 eV) relaxed those again wherever they give a value, with no wider search. All are on r²SCAN+rVV10's lattice. In the DFT code each final energy had a search for lower electronic states with collinear spins, which doesn't try every magnetic order. There is no spin–orbit, zero-point or thermal term, and no vibrations were calculated. The free atom is in each method's lowest state, which needn't be the real atom's.", "search": "The learned potentials PET-MAD-S v1.6.0 and PET-OMat-S v1.0.0 (with D3) and a third one relaxed 370 random, grown and altered starts, and any that split or came within 4.3 Å of its periodic image was dropped. PBEsol at 450 eV on a 2×2 k-mesh shifted off Γ began to relax 9 of their low structures, and went on with 3, of which 2 had the full settings. A potential also chose some of the relaxations' steps, but every structure here ends on DFT's own forces (at most 0.06 eV/Å, or 0.08 in the other relaxed methods).", "definitions": "A cluster is heaped if an atom sits on top of others, or stands over 1.2 Å above one and clearly further from the slab, so an upright one counts. Any other is called flat, and can be tilted, puckered or even three-dimensional. Either may be a saddle. One under which a bond of the slab has parted counts apart, as reacted. Reactions, alloying and defects weren't searched for. But for their difference, the energies are of the lower of flat and heaped, and a positive binding is a gain.", "known_errors": "This method missed our own marks against measurements. In r²SCAN+rVV10, dimers' binding on metals had a median error of 47% (0.09 eV; always guessing the measured median gives 34%), too strong in 6 of 14, with the right sign in 10 of 11 changes over 0.1 eV. Lone atoms' binding, nearly all on metals, had a median error of 26% (0.53 eV; always guessing the measured median gives 15%), too strong in 21 of 26, with the right sign in 48 of 62 changes over 0.1 eV. Whether the flat cluster of six is the lower gave the observed wetting in 50 of 59 pairs, and wrongly said 'wets' in 9 and 'does not wet' in 0, while guessing that metals alone are wetted gets 50. No nitride, silica or passivated face was among these. A search of twice the effort from another seed, on 25 random pairs of this sort, ended over 0.1 eV lower for 8 of 129 structures and as much higher for 1 (by at most 1.2 eV, or 11% of that one's binding against free atoms). It found 6 forms that the first hadn't, and missed 3. With a denser mesh (and a metal one layer thicker) or a wider sheet, the binding per atom of 12 clusters of four against free atoms moved by at most 0.09 eV (2%). Heaped less flat moved by at most 0.11 eV (10% of its mean size), but for one case whose new search missed the lowest heap, by 2.0 eV.", "doubts": ["Some of these results are doubtful; see the notes after them."], "energies_eV": {"binding per atom, against lone adatoms": {"PBEsol": 0.4, "r²SCAN+rVV10": 0.11, "RPBE": 0.26}, "binding of the last atom, against a lone adatom": {"PBEsol": 0.75, "r²SCAN+rVV10": 0.49, "RPBE": 0.68}, "energy per atom over the bulk metal": {"PBEsol": 0.47, "r²SCAN+rVV10": 0.35, "RPBE": 0.35}, "binding per atom, against free atoms": {"PBEsol": 5.35, "r²SCAN+rVV10": 4.52, "RPBE": 4.46}}, "agreement_on_the_sign": {"binding per atom, against lone adatoms": "all 3 methods agree"}, "forms_not_found": {"heaped": "The potentials' search gave no heaped structure, so DFT tried none."}, "structures_in_PBEsol": {"surface_cell_ang": [[10.35, 0.0], [-5.17, 8.96]], "flat": {"shape": "planar", "raised_atoms": 0, "distances_between_neighbours_ang": [2.69, 2.69, 2.7], "each_atom's_nearest_in_the_slab_ang": ["Ti 2.59, Ti 2.66", "Ti 2.59, Ti 2.66", "Ti 2.59, Ti 2.66"], "heights_over_the_clean_slab's_highest_atom_but_H_ang": [2.12, 2.12, 2.12], "largest_move_of_a_slab_atom_but_H_ang": 0.13, "atoms'_Hirshfeld_moments_muB": [0.7, 0.7, 0.7], "moment_of_the_cell_muB": 3.4, "work_function_eV": 3.44, "binding_within_the_cluster_lifted_off_and_frozen_eV": 5.3, "binding_of_that_frozen_cluster_to_the_slab_eV": 10.76, "distance_to_its_periodic_image_ang": 7.7, "atoms_from_its_middle_ang": ["Ti 1.44 0.59 0.00", "Ti -1.23 0.95 0.00", "Ti -0.21 -1.54 0.00"], "nearest_slab_atoms_ang": ["Ti -2.55 1.47 -2.17", "Ti 2.55 1.48 -2.17", "Ti 0.01 -2.94 -2.17", "Ti 0.00 0.00 -2.16", "Ti -2.49 -1.44 -2.04", "Ti 2.50 -1.43 -2.04", "Ti 0.00 2.88 -2.04"]}}, "lone_adatom": {"binding_against_the_free_atom_eV": {"PBEsol": 4.95, "r²SCAN+rVV10": 4.42, "RPBE": 4.2}, "in_PBEsol": {"each_atom's_nearest_in_the_slab_ang": ["Ti 2.65, Ti 2.65, Ti 2.66"], "heights_over_the_clean_slab's_highest_atom_but_H_ang": [2.03], "largest_move_of_a_slab_atom_but_H_ang": 0.06, "bader_charge_e": -0.03, "atoms'_Hirshfeld_moments_muB": [1.6], "moment_of_the_cell_muB": -2.8, "work_function_eV": 3.92}}, "free_atom's_unpaired_electrons": {"PBEsol": 4.0, "r²SCAN+rVV10": 4.0, "RPBE": 3.7}, "bulk_metal_cohesive_energy_eV": {"PBEsol": 5.82, "r²SCAN+rVV10": 4.88, "RPBE": 4.81}, "clean_slab_in_PBEsol": {"work_function_eV": 4.6}, "other_runs": "Those of the lone adatom, the clean slab and the other references are in this pair's record of two atoms, and each smaller cluster's in its own.", "notes_on_the_results": {"doubts": ["Under the flat cluster, the slab's own moment changed by -6 μB in PBEsol.", "The program questioned the state or energy of the lone adatom in RPBE (unconfirmed_state), the flat cluster of 2 in r²SCAN+rVV10 (unconfirmed_state) and the flat cluster of 2 in RPBE (unconfirmed_state).", "The clean slab is magnetic in PBEsol, r²SCAN+rVV10 and RPBE, which may be an artefact, and the energies there include whatever of that magnetism the metal quenches."]}, "run_times": ["relaxations with a learned potential, and not DFT, 3 runs (99 atoms): 1 to 18 s each on one shared H100.", "search for a cluster's structures on the learned potential PET-MAD-S v1.6.0 (99 atoms): 401 s on 8 vCPUs (AMD EPYC).", "search for a cluster's structures on the learned potential PET-OMat-S v1.0.0 (99 atoms): 461 s on 8 vCPUs (AMD EPYC).", "PBEsol points of a first look at a cluster, in the DFT code, 5 runs (99 atoms): 151 to 422 s each on 16 vCPUs (AMD EPYC, Intel Xeon).", "PBEsol points of a first look at a cluster (first steps chosen on PET-MAD-S v1.6.0, corrected to them), in the DFT code (99 atoms): 290 s on 16 vCPUs (Intel Xeon).", "PBEsol points of a first look at a cluster (first steps chosen on PET-OMat-S v1.0.0, corrected to them), in the DFT code, 3 runs (99 atoms): 161 to 299 s each on 16 vCPUs (AMD EPYC, Intel Xeon).", "PBEsol points that relax a cluster, with the search for lower states (first steps chosen on PET-OMat-S v1.0.0, corrected to them), in the DFT code (99 atoms): 667 s on 32 vCPUs (Intel Xeon).", "PBEsol points that relax a cluster, with the search for lower states (first steps chosen on PET-MAD-S v1.6.0, corrected to them), in the DFT code (99 atoms): 829 s on 32 vCPUs (Intel Xeon).", "r²SCAN+rVV10 points that relax a cluster, with the search for lower states (first steps chosen on PET-OMat-S v1.0.0, corrected to them), in the DFT code (99 atoms): 1,385 s on 32 vCPUs (AMD EPYC).", "RPBE points that relax a cluster, with the search for lower states (first steps chosen on PET-OMat-S v1.0.0, corrected to them), in the DFT code (99 atoms): 650 s on 32 vCPUs (AMD EPYC).", "PBEsol single points of a cluster lifted off its slab, with the search for lower states, in the DFT code (3 atoms): 343 s on 8 vCPUs (Intel Xeon)."]}